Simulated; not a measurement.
{"material": "Pbcn W₂C(010) on F-43m InP(110)", "family": "metals on semiconductors and insulators", "design": {"substrate": "InP", "film": "W2C", "fit": 1}, "method": "One abrupt interface between two stoichiometric slabs in vacuum, at 0 K, with the film strained to the substrate. Indices are on the axes of each space group's standard setting. Each crystal was relaxed beforehand in r²SCAN+rVV10 in VASP. The learned potential PET-MAD ranked its faces and endings, and with D3 chose the arrangement, and but for magnetic metals and some other magnets set the film's thinning and inner displacements and each slab's far face, which DFT holds as they are. r²SCAN+rVV10 in our DFT code (PAW, 480 eV, dipole correction) relaxed up to 6 Å on each side of the interface, and the same atoms of each slab alone, for up to three pairs of endings. The values are those of the pair with the highest work of separation less the cost of its two cuts, which is the potential's less what the bare slabs gain in DFT. Band edges are those of the unstrained bulk crystals in HSE06, plus any spin–orbit shift from r²SCAN in VASP, lined up by the atoms' potentials in each slab's middle, and followed to the interface along any field there.", "check_against_measurements": {"summary": "The barriers were compared with published measurements on 249 pairs, whatever face was measured and with a pair's two barriers related by its measured gap, and were 0.45 eV off for electrons and 0.53 for holes (root mean square), with the largest misses on wide gaps. Their differences between two substrates under one metal beat predicting none, though for electrons only narrowly without the gaps of over 5 eV, but those between two metals on one substrate didn't: they were 0.44 eV off against 0.38, though 70% of those measured at 0.2 eV or more had the right sign. The works were compared with those of 62 pairs, mostly from liquid drops on ceramics or glass and then raised by 28% (the median by which the solid metals' calculated surface energies exceed their liquids' measured surface tensions), and were 0.76 J/m² too high on average, most of all on nitrides, SiC and diamond, and their differences were worse than predicting none (1.04 against 0.54 J/m²). The dipole is unchecked. Where two metals' barriers were calculated to differ by 0.65 eV or more, the measured difference was typically a third of that, so a ranking of metals is the calculation's, and may not hold in real contacts. The 25 electron barriers that were calculated at 0.6 eV or less, with 1.5 eV or more for holes, were 0.5 eV too low on average. About a fifth of the library was added after this comparison: most of its magnets, ordered alloys and semimetals, every crystal of over 24 atoms, and those with Pr, Nd or a noble gas. Eleven electron barriers with those metals, seven of them Cr's, were then 0.77 eV off, or 0.43 without Cr on BN, which was 2.2 eV too low. Three more were stopped unfinished.", "properties": {"electron barrier": {"bar": "missed, with an error in a change of substrate of 0.63 eV, against a bar of 0.40 and 1.31 for predicting no change", "least_change_taken_as_resolved": "0.65 eV"}, "hole barrier": {"bar": "missed, with an error in a change of substrate of 0.80 eV, against a bar of 0.40 and 1.71 for predicting no change", "least_change_taken_as_resolved": "0.8 eV"}}, "failed": {"a barrier's change between two metals on one substrate": "an error of 0.44 eV, against a bar of 0.40 and 0.38 for predicting no change", "work of separation": "an error in a change of 1.04 J/m², against a bar of 0.45 and 0.54 for predicting no change"}}, "known_limit": "Against measurements of liquid metals on crystals with a gap, this method's works of separation did worse than predicting no change. They are those of ideal, clean faces, and can be many times the measured ones, above all on diamond, SiC and nitrides. Our DFT code often warns that a k-mesh, which is shifted off Γ, lacks the crystal's symmetry. For 107 bulk crystals with that warning, the HSE06 gaps were within 0.1 eV of VASP's. Its effect on the slabs is untested.", "warnings": ["Nothing tests how far the two crystals would react in time, or whether this interface could be grown. Other faces, endings or oxygen contents can give very different values."], "caution": "Some of these results are doubtful; see the notes after them.", "substrate": {"formula": "InP", "space_group": "F-43m", "lattice_lengths_A": [5.886, 5.886, 5.886], "face": "(110)", "cells_in_the_ending": 1, "outer_planes_before_relaxing": "InP, InP at 2.1 Å", "on_the_relaxed_bare_face": "each element's outermost atom lies at a depth of 0.0 Å for P and 0.7 Å for In", "hse06_gap_eV": 1.38, "r2scan_rvv10_gap_without_spin_orbit_coupling_eV": 1.06, "spin_orbit_coupling_included": true, "bare_ionisation_energy_eV": 5.61, "bare_electron_affinity_eV": 4.23}, "film": {"formula": "W2C", "space_group": "Pbcn", "lattice_lengths_A": [4.705, 6.063, 5.194], "face": "(010)", "cells_in_the_ending": 1, "outer_planes_before_relaxing": "W₂C, W₂C at 1.6 Å", "on_the_relaxed_bare_face": "each element's outermost atom lies at a depth of 0.0 Å for C and 0.3 Å for W", "note": "The lattice lengths are the unstrained crystal's, and the bare levels the strained film's.", "bare_work_function_eV": 4.78}, "fit": "4 cells of W₂C(010) on 4 of InP(110), with [10-1] along [1-1-2], in 98.0 Å² and 184 atoms; the film is strained by +4.7% and −4.2% in the plane and +0.3% along its normal", "values": {"electron_barrier_eV": 0.54, "hole_barrier_eV": 0.85, "work_of_separation_J_per_m2": 2.64, "shortest_distance_across_A": 1.92, "interface_dipole_eV": 0.01}, "standard_errors": {"work_of_separation_J_per_m2": 0.14, "electron_barrier_eV": 0.16, "hole_barrier_eV": 0.16, "interface_dipole_eV": 0.04, "shortest_distance_across_A": 0.03}, "definitions": {"electron_barrier_eV": "The substrate's conduction edge less the Fermi level.", "hole_barrier_eV": "The Fermi level less the substrate's valence edge.", "work_of_separation_J_per_m2": "The energy to part the interface into two relaxed slabs, with the film still strained.", "shortest_distance_across_A": "The shortest distance between an atom of the substrate and one of the film.", "interface_dipole_eV": "How far joining raises the film's levels against the substrate's, from where a common vacuum level puts them.", "standard_errors": "Rough allowances for tied endings, a field in a slab, charge in r²SCAN's bands or a semimetal's gap on the k-mesh. They aren't statistical, and leave out the method's own error."}, "search": ["the learned potential PET-MAD, with D3's dispersion, relaxed 32 placings of 2 pairs of endings, and has a work of separation of 2.48 J/m² for this one", "InP ends, before relaxing and in one cell of its face, in InP, InP at 2.1 Å", "W₂C ends, before relaxing and in one cell of its face, in W₂C, W₂C at 1.6 Å"], "other_endings": ["in the same DFT with W₂C ending in W₂C, W₂C at 1.5 Å, which ranks 0.24 J/m² behind: electron barrier 0.22 eV, hole barrier 1.16 eV, dipole +0.10 eV and work of separation 2.35 J/m², with a bare work function of 4.55 eV for W₂C and C–P nearest across (its joined cell's furthest atom, of P, moved 1.31 Å; less sure, for a rearranged joined cell)", "another pair of endings ties with the first, in this ranking or in the potential's alone, so its values could have come first"], "bonding": "shortest distance across 1.92 Å (C–P, the film's atom first); contacts within 1.17 times their covalent radii and 0.7 Å of both atoms' shortest: C–P 1.0 per nm² at 1.92 Å, C–In 1.0 per nm² at 2.36 Å, W–P 6.1 per nm² at 2.42–2.54 Å, W–In 7.1 per nm² at 2.73–3.07 Å", "structure": {"cell_A": [[4.162, 5.886, 0.0], [-12.486, 5.886, 0.0], [0.0, 0.0, 48.0]], "symbols": "In P In P In P In P In P In P In P In P In P In P In P In P In P In P In P In P In P In P In P In P In P In P In P In P In P In P In P In P In P In P In P In P In P In P In P In P In P In P In P In P In P In P In P In P C W W W W C C W W W W C C W W W W C C W W W W C C W W W W C C W W W W C C W W W W C C W W W W C C W W W W C C W W W W C C W W W W C C W W W W C C W W W W C C W W W W C C W W W W C C W W W W C", "substrate_atoms": 88, "positions_from_the_learned_potential_A": [[-8.33, 5.47, 7.79], [-6.24, 10.12, 7.13], [-6.24, 8.82, 9.35], [-8.32, 7.35, 9.45], [-8.32, 5.87, 11.54], [-6.24, 10.27, 11.48], [-6.24, 8.83, 13.59], [-8.32, 7.36, 13.59], [-8.32, 5.89, 15.67], [-6.24, 10.3, 15.67], [-6.24, 8.83, 17.75], [-8.32, 7.36, 17.75], [-8.32, 5.89, 19.83], [-6.24, 10.3, 19.83], [-6.24, 8.83, 21.91], [-8.32, 7.36, 21.91], [-8.36, 5.89, 24.0], [-6.26, 10.28, 24.02], [-6.3, 8.8, 26.1], [-8.37, 7.26, 26.15], [-8.18, 6.01, 28.42], [-6.8, 9.89, 28.39], [-4.16, 5.47, 7.79], [-6.24, 4.23, 7.13], [-2.08, 8.82, 9.35], [-4.16, 7.35, 9.45], [-4.16, 5.87, 11.54], [-6.24, 4.38, 11.48], [-2.08, 8.83, 13.59], [-4.16, 7.36, 13.59], [-4.16, 5.89, 15.67], [-6.24, 4.41, 15.67], [-2.08, 8.83, 17.75], [-4.16, 7.36, 17.75], [-4.16, 5.89, 19.83], [-6.24, 4.41, 19.83], [-2.08, 8.83, 21.91], [-4.16, 7.36, 21.91], [-4.12, 5.95, 24.03], [-6.23, 4.52, 23.94], [-6.23, 3.09, 26.01], [-4.13, 7.48, 26.08], [-3.75, 6.23, 28.3], [-5.46, 4.11, 28.22], [-8.33, 11.35, 7.79], [2.08, 4.23, 7.13], [-10.4, 8.82, 9.35], [0.0, 1.47, 9.45], [-8.32, 11.75, 11.54], [2.08, 4.38, 11.48], [-10.41, 8.83, 13.59], [0.0, 1.47, 13.59], [0.0, 0.0, 15.67], [2.08, 4.41, 15.67], [-10.41, 8.83, 17.75], [0.0, 1.47, 17.75], [0.0, 0.0, 19.83], [2.08, 4.41, 19.83], [-10.41, 8.83, 21.91], [0.0, 1.47, 21.91], [-8.38, 11.69, 23.9], [2.06, 4.31, 24.0], [-10.52, 8.62, 26.03], [-0.12, 1.35, 25.94], [3.73, 5.73, 27.95], [1.6, 4.37, 27.88], [-0.0, 5.47, 7.79], [-2.08, 4.23, 7.13], [-2.08, 2.93, 9.35], [0.0, 7.35, 9.45], [0.0, 5.87, 11.54], [-2.08, 4.38, 11.48], [-2.08, 2.94, 13.59], [0.0, 7.36, 13.59], [0.0, 5.89, 15.67], [-2.08, 4.41, 15.67], [-2.08, 2.94, 17.75], [0.0, 7.36, 17.75], [0.0, 5.89, 19.83], [-2.08, 4.41, 19.83], [-2.08, 2.94, 21.91], [0.0, 7.36, 21.91], [0.04, 5.84, 23.95], [-2.07, 4.43, 24.07], [-2.03, 3.02, 26.24], [0.02, 7.52, 25.84], [-0.23, 6.39, 28.0], [-1.67, 3.35, 29.01], [-12.0, 6.47, 40.87], [3.21, 5.08, 40.57], [0.88, 6.38, 40.56], [-10.85, 5.62, 39.21], [-0.66, 1.43, 39.22], [-9.92, 9.41, 39.24], [-7.32, 10.15, 37.69], [0.92, 6.56, 37.7], [3.18, 4.9, 37.7], [-0.67, 1.47, 36.17], [-10.84, 5.59, 36.17], [2.05, 5.73, 36.15], [-11.99, 6.46, 34.68], [3.21, 4.86, 34.66], [0.88, 6.62, 34.68], [-10.86, 5.66, 33.1], [-0.63, 1.41, 33.14], [-9.91, 9.4, 33.15], [-7.31, 10.17, 31.57], [0.91, 6.58, 31.69], [3.18, 4.89, 31.68], [-0.67, 1.37, 30.31], [-10.85, 5.73, 30.12], [2.06, 5.8, 30.14], [-5.76, 3.52, 40.87], [-3.03, 8.03, 40.57], [-5.36, 9.32, 40.56], [-4.61, 2.67, 39.21], [-6.91, 4.38, 39.22], [-3.68, 6.47, 39.24], [-1.08, 7.2, 37.69], [-5.33, 9.51, 37.7], [-3.07, 7.85, 37.7], [-6.92, 4.41, 36.17], [-4.6, 2.64, 36.17], [-4.2, 8.68, 36.15], [-5.76, 3.52, 34.67], [-3.05, 7.8, 34.64], [-5.36, 9.55, 34.65], [-4.65, 2.7, 33.1], [-6.88, 4.36, 33.11], [-3.69, 6.45, 33.12], [-1.08, 7.19, 31.57], [-5.33, 9.52, 31.65], [-3.07, 7.82, 31.62], [-6.94, 4.21, 30.15], [-4.64, 2.76, 30.14], [-4.22, 8.65, 29.99], [-0.55, 5.0, 40.87], [-1.99, 3.61, 40.57], [-4.32, 4.91, 40.56], [0.6, 4.15, 39.21], [-1.7, 5.85, 39.22], [-2.64, 2.05, 39.24], [-0.03, 2.79, 37.69], [-4.29, 5.09, 37.7], [-2.02, 3.43, 37.7], [-1.71, 5.88, 36.17], [0.6, 4.12, 36.17], [-3.16, 4.26, 36.15], [-0.56, 5.0, 34.68], [-1.99, 3.39, 34.68], [-4.32, 5.14, 34.65], [0.6, 4.19, 33.14], [-1.69, 5.82, 33.13], [-2.65, 2.04, 33.19], [0.01, 2.86, 31.64], [-4.28, 5.07, 31.61], [-2.02, 3.4, 31.74], [-1.68, 5.69, 30.2], [0.61, 4.3, 30.11], [-3.07, 4.12, 30.0], [-6.8, 7.94, 40.87], [-8.23, 6.56, 40.57], [-10.57, 7.85, 40.56], [-5.65, 7.09, 39.21], [-7.95, 8.79, 39.22], [-8.88, 4.99, 39.24], [-6.28, 5.73, 37.69], [-10.53, 8.04, 37.7], [-8.27, 6.38, 37.7], [-7.96, 8.83, 36.17], [-5.64, 7.06, 36.17], [-9.4, 7.2, 36.15], [-6.79, 7.94, 34.67], [-8.24, 6.33, 34.65], [-10.56, 8.09, 34.66], [-5.67, 7.1, 33.1], [-7.91, 8.77, 33.11], [-8.88, 5.0, 33.14], [-6.27, 5.71, 31.54], [-10.52, 8.06, 31.62], [-8.27, 6.37, 31.66], [-7.98, 8.7, 30.14], [-5.72, 7.29, 30.22], [-9.45, 7.26, 29.98]], "relaxed_positions_A": [[-8.33, 5.47, 7.79], [-6.24, 10.12, 7.13], [-6.24, 8.82, 9.35], [-8.32, 7.35, 9.45], [-8.32, 5.87, 11.54], [-6.24, 10.27, 11.48], [-6.24, 8.83, 13.59], [-8.32, 7.36, 13.59], [-8.32, 5.89, 15.67], [-6.24, 10.3, 15.67], [-6.24, 8.83, 17.75], [-8.32, 7.36, 17.75], [-8.32, 5.89, 19.83], [-6.24, 10.3, 19.83], [-6.24, 8.83, 21.91], [-8.32, 7.36, 21.91], [-8.35, 5.88, 23.99], [-6.27, 10.29, 24.0], [-6.33, 8.81, 26.08], [-8.37, 7.25, 26.14], [-8.08, 6.13, 28.44], [-6.82, 9.91, 28.4], [-4.16, 5.47, 7.79], [-6.24, 4.23, 7.13], [-2.08, 8.82, 9.35], [-4.16, 7.35, 9.45], [-4.16, 5.87, 11.54], [-6.24, 4.38, 11.48], [-2.08, 8.83, 13.59], [-4.16, 7.36, 13.59], [-4.16, 5.89, 15.67], [-6.24, 4.41, 15.67], [-2.08, 8.83, 17.75], [-4.16, 7.36, 17.75], [-4.16, 5.89, 19.83], [-6.24, 4.41, 19.83], [-2.08, 8.83, 21.91], [-4.16, 7.36, 21.91], [-4.11, 5.96, 24.04], [-6.22, 4.51, 23.94], [-6.22, 3.05, 26.0], [-4.15, 7.48, 26.09], [-3.81, 6.27, 28.33], [-5.42, 3.99, 28.26], [-8.33, 11.35, 7.79], [2.08, 4.23, 7.13], [-10.4, 8.82, 9.35], [0.0, 1.47, 9.45], [-8.32, 11.75, 11.54], [2.08, 4.38, 11.48], [-10.41, 8.83, 13.59], [0.0, 1.47, 13.59], [0.0, 0.0, 15.67], [2.08, 4.41, 15.67], [-10.41, 8.83, 17.75], [0.0, 1.47, 17.75], [0.0, 0.0, 19.83], [2.08, 4.41, 19.83], [-10.41, 8.83, 21.91], [0.0, 1.47, 21.91], [-8.4, 11.68, 23.89], [2.06, 4.29, 24.02], [-10.52, 8.61, 26.06], [-0.14, 1.36, 25.91], [3.72, 5.81, 27.95], [1.62, 4.36, 27.92], [-0.0, 5.47, 7.79], [-2.08, 4.23, 7.13], [-2.08, 2.93, 9.35], [0.0, 7.35, 9.45], [0.0, 5.87, 11.54], [-2.08, 4.38, 11.48], [-2.08, 2.94, 13.59], [0.0, 7.36, 13.59], [0.0, 5.89, 15.67], [-2.08, 4.41, 15.67], [-2.08, 2.94, 17.75], [0.0, 7.36, 17.75], [0.0, 5.89, 19.83], [-2.08, 4.41, 19.83], [-2.08, 2.94, 21.91], [0.0, 7.36, 21.91], [0.04, 5.82, 23.94], [-2.08, 4.42, 24.07], [-2.03, 3.05, 26.27], [0.04, 7.48, 25.85], [-0.27, 6.4, 28.03], [-1.67, 3.3, 28.99], [-12.0, 6.48, 40.93], [3.22, 5.1, 40.63], [0.88, 6.39, 40.62], [-10.84, 5.63, 39.27], [-0.66, 1.45, 39.28], [-9.91, 9.42, 39.3], [-7.31, 10.16, 37.75], [0.92, 6.58, 37.76], [3.18, 4.92, 37.76], [-0.67, 1.48, 36.23], [-10.84, 5.6, 36.23], [2.05, 5.75, 36.21], [-11.99, 6.48, 34.74], [3.22, 4.89, 34.7], [0.88, 6.61, 34.72], [-10.86, 5.66, 33.14], [-0.62, 1.43, 33.18], [-9.9, 9.42, 33.19], [-7.3, 10.18, 31.6], [0.91, 6.57, 31.76], [3.2, 4.91, 31.71], [-0.69, 1.38, 30.34], [-10.86, 5.74, 30.17], [2.06, 5.81, 30.13], [-5.75, 3.54, 40.93], [-3.02, 8.04, 40.63], [-5.36, 9.34, 40.62], [-4.6, 2.69, 39.27], [-6.9, 4.39, 39.28], [-3.67, 6.48, 39.3], [-1.07, 7.22, 37.75], [-5.32, 9.52, 37.76], [-3.06, 7.86, 37.76], [-6.91, 4.43, 36.23], [-4.59, 2.66, 36.23], [-4.19, 8.69, 36.21], [-5.76, 3.54, 34.73], [-3.03, 7.83, 34.69], [-5.36, 9.55, 34.7], [-4.63, 2.71, 33.16], [-6.88, 4.36, 33.14], [-3.67, 6.49, 33.17], [-1.07, 7.21, 31.6], [-5.33, 9.52, 31.73], [-3.04, 7.86, 31.68], [-6.95, 4.22, 30.16], [-4.56, 2.78, 30.19], [-4.22, 8.7, 30.02], [-0.55, 5.01, 40.93], [-1.98, 3.63, 40.63], [-4.32, 4.92, 40.62], [0.6, 4.16, 39.27], [-1.7, 5.86, 39.28], [-2.63, 2.06, 39.3], [-0.03, 2.8, 37.75], [-4.28, 5.11, 37.76], [-2.02, 3.45, 37.76], [-1.71, 5.9, 36.23], [0.61, 4.13, 36.23], [-3.15, 4.27, 36.21], [-0.55, 5.01, 34.74], [-1.98, 3.42, 34.72], [-4.32, 5.14, 34.69], [0.6, 4.19, 33.19], [-1.68, 5.85, 33.18], [-2.64, 2.05, 33.25], [0.0, 2.89, 31.64], [-4.28, 5.1, 31.69], [-2.01, 3.43, 31.82], [-1.72, 5.69, 30.23], [0.61, 4.34, 30.13], [-3.05, 4.12, 30.04], [-6.79, 7.95, 40.93], [-8.23, 6.57, 40.63], [-10.56, 7.87, 40.62], [-5.64, 7.1, 39.27], [-7.94, 8.81, 39.28], [-8.87, 5.01, 39.3], [-6.27, 5.75, 37.75], [-10.52, 8.05, 37.76], [-8.26, 6.39, 37.76], [-7.95, 8.84, 36.23], [-5.64, 7.07, 36.23], [-9.39, 7.22, 36.21], [-6.79, 7.95, 34.72], [-8.24, 6.36, 34.68], [-10.55, 8.08, 34.69], [-5.66, 7.1, 33.14], [-7.92, 8.78, 33.15], [-8.87, 5.01, 33.19], [-6.27, 5.71, 31.54], [-10.54, 8.09, 31.66], [-8.26, 6.38, 31.71], [-7.93, 8.7, 30.18], [-5.7, 7.29, 30.26], [-9.43, 7.25, 30.02]], "largest_force_eV_per_A": 0.07}, "notes_on_the_results": {"warnings": ["The joined cell has rearranged, moving an atom of P in InP by 1.5 Å, and another search could end elsewhere.", "The crystals have begun to react or mix, and the values include that. These atoms have lost at least half of their shortest bonds to their own crystal, and are bonded to the other: 1 In of InP (from P to C) and 1 P of InP (from In to C)."]}, "run_times": ["structure search with the learned potential PET-MAD and D3 (184 atoms): 450 s on 16 vCPUs (AMD EPYC).", "r²SCAN+rVV10 potentials and edges of a bulk crystal in our DFT code (2 atoms): 13 s on 16 vCPUs (Intel Xeon).", "HSE06 band edges of a bulk crystal in our DFT code (2 atoms): 19 s on 16 vCPUs (Intel Xeon).", "r²SCAN+rVV10 relaxation of a slab in our DFT code, 5 runs (88 to 184 atoms): 79 to 728 s each on 16 vCPUs (AMD EPYC).", "r²SCAN+rVV10 single point of a slab in our DFT code, 2 runs (184 atoms): 348 to 410 s each on 60 vCPUs (Intel Xeon).", "r²SCAN+rVV10 single point of a slab in our DFT code, 3 runs (88 to 96 atoms): 109 to 191 s each on 16 vCPUs (AMD EPYC)."]}